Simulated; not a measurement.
{"formula": "Ca2SiN2", "space_group": "Cmce", "property": "Bader charges", "method": {"name": "r²SCAN, with Bader's analysis of the density", "program": "our DFT code", "known_error": "In our tests on over 100 crystals, our DFT code's and VASP's mean charges of an element differed by 0.01 e in the median, and by about 0.3 e at most, in perchlorates, where our DFT code's match a calculation with all the electrons."}, "notes": ["A Bader charge is not an oxidation state: in a salt it's usually smaller, and in an alloy it also counts how the atoms share the space.", "Our own script averages the atoms' charges, and gives any maximum of the density on a bond between two like atoms of a non-metal or metalloid to those atoms.", "Electrons between the atoms, as in an electride, count as an atom's unless the density has a maximum there."], "caution": "The crystal's structure or ground state is in some doubt; see the notes after the results.", "structure": {"cell": {"a": 4.98, "b": 10.715, "c": 11.341}, "sites": [["Ca", "8f", 0, 0.0496, 0.1399], ["Ca", "8f", 0, 0.1417, 0.562], ["Si", "8f", 0, 0.2355, 0.321], ["N", "8f", 0, 0.0783, 0.3579], ["N", "8f", 0, 0.1591, 0.9348]], "relaxed_in": "r²SCAN", "starting_structure": "a guess, made by putting other elements into a known structure and scaling its cell"}, "values": {"mean_charges_e": {"Ca": 1.46, "Si": 1.43, "N": -2.17}, "mean_basin_volumes_Å3": {"Ca": 12.4, "Si": 14.0, "N": 18.4}}, "ground_state": {"method": "r²SCAN", "program": "our DFT code", "energy_above_hull_meV_per_atom": 64, "magnetic_order": "none"}, "notes_on_the_results": {"notes": ["The remaining notes are on the crystal's structure and ground state.", "The ground state's bands, in r²SCAN, touch or overlap only slightly, and that functional can close a real gap."]}, "run_times": {"this_property": ["Our DFT code, r²SCAN single point with Bader charges (20 atoms, 320 k-points): 17 s on 16 vCPUs (AMD EPYC)."]}}